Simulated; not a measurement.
{"formula": "Sr3O(CO4)", "space_group": "I4/mcm", "property": "elastic stiffness", "method": {"name": "r²SCAN, from the stresses under small strains with the atoms relaxed, at 0 K", "program": "dft", "known_error": "In our tests of r²SCAN on semiconductors and insulators without moments, the bulk modulus was typically 6% from the measured one (167 crystals), and the shear modulus 4%, mostly too high (57)."}, "notes": ["The remaining notes are on the crystal's structure and ground state.", "The gap in r²SCAN is typically 20 to 30% too narrow, by our tests."], "caution": "Some of these results are doubtful; see the notes after them.", "structure": {"cell": {"a": 6.816, "c": 10.023}, "sites": [["Sr", "4a", 0, 0, 0.25], ["Sr", "8h", 0.1814, 0.6814, 0], ["C", "4b", 0, 0.5, 0.25], ["O", "4c", 0, 0, 0], ["O", "16l", 0.1182, 0.6182, 0.3328]], "relaxed_in": "r²SCAN", "starting_structure": "a guess, made by putting other elements into a known structure and scaling its cell"}, "values": {"bulk_modulus_GPa": null, "shear_modulus_GPa": null, "young_modulus_GPa": null, "poisson_ratio": null, "elastically_stable": null, "elastic_constants_GPa": null, "density_g_per_cm3": 5.06}, "ground_state": {"method": "r²SCAN", "program": "dft", "energy_above_hull_meV_per_atom": 71, "magnetic_order": "none"}, "notes_on_the_results": {"notes": ["A strain of about 1% moves atoms by up to 0.19 Å, too far for the stresses to be taken as linear in it, so there are no reliable elastic constants. The crystal is very soft along that motion, or unstable. Atoms of the site Sr1, counting that element's sites in the structure's order, move furthest, one of them roughly along b, under the strain ε₂ = +1%, ε₅ = −1.5% (x along a and y in the plane of a and b).", "A linear fit to the stresses all the same gives, in GPa, C₁₁ = 100, C₁₂ = 65.8, C₁₃ = 82.6, C₃₃ = 199, C₄₄ = 9.4, C₆₆ = 61.2 (atoms relaxed under strains of about 1%, x along a and y in the plane of a and b). Hill's mean of those gives a bulk modulus of 89.4 GPa and a shear modulus of 21.5 GPa. These numbers may be far off, and don't count as results."]}, "run_times": {"this_property": ["r²SCAN relaxation in a fixed cell for the elastic constants, 4 runs (18 atoms, 75 k-points, 6 steps): 6 to 8 s each on 16 vCPUs (AMD EPYC), summing to 29 s."]}}